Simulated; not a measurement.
{"series": "On fluorinated monoclinic ZrO₂(-111), with 18.0 F per nm², one Zr atom takes one NH₃ after another", "what_changes": "their number", "about": "These values are gathered from the members' own records, and the series may have further members that aren't given here. A pair of members is compared in the methods that have both. The methods disagree on it if two put it in opposite orders, each by more than any stated margin, and it's otherwise too close to tell if one is within that margin. Signs are counted likewise. A percentage is null where the mean size is within the margin. Agreement between methods doesn't show that they're right.", "quantities": [{"quantity": "the energy to take up the last ligand, in eV", "methods_and_checks": ["A model of a step in thermal atomic layer etching. Materials and reagents are varied systematically, so this pair needn't be a known or workable etch. Each value is the energy of its equation's right side less the left, so a large positive one is a very unfavourable step. What isn't in square brackets is a gas. Each gas is the one written molecule, though some would condense or form dimers, as those of Al and Ga do strongly. Plane-wave PAW DFT, with no zero-point terms. Learned potentials proposed the structures, r²SCAN+rVV10 converged them, and any other method is a single point on those. RPBE has no dispersion term, so can put a state that dispersion binds, as it does a large adsorbed molecule, far too high. This sort of step hasn't been checked against measurements on surfaces. With two or more ligands on the atom, one search alone can miss a far lower form. "], "members": [{"member": "1", "note": "[surface] + NH₃ → [Zr with 1 NH₃]. It starts from a rebuilt surface, 0.85 eV below the prepared one in r²SCAN+rVV10, in which the Zr atom has already come out onto the surface, 6.4 Å from its site, and has 6 F as neighbours. An O and an F have also traded sites 8 Å from that atom, which gives 0.2 eV of that gain. With 1 NH₃, 1 of the surface's own O has changed site. That state's energy includes this, on which the methods can differ much. The whole face can rebuild to a lower form. Its own record lists a doubt.", "r²SCAN+rVV10": -1.6, "HSE06-D3(BJ)": -1.58, "rev-vdW-DF2": -1.34, "RPBE": -0.32, "ωB97M-V": -1.66}, {"member": "2", "note": "[Zr with 1 NH₃] + NH₃ → [Zr with 2 NH₃]. It starts from a rebuilt surface, 0.85 eV below the prepared one in r²SCAN+rVV10, in which the Zr atom has already come out onto the surface, 6.4 Å from its site, and has 6 F as neighbours. An O and an F have also traded sites 8 Å from that atom, which gives 0.2 eV of that gain. With 1 NH₃, 1 of the surface's own O has changed site. That state's energy includes this, on which the methods can differ much. With 2 NH₃, 1 of the surface's own O has changed site. That state's energy includes this, on which the methods can differ much. With 2 NH₃, the Zr atom has moved 2.1 Å from its place in the rebuilt surface. The whole face can rebuild to a lower form. Its own record lists a doubt.", "r²SCAN+rVV10": -1.24, "HSE06-D3(BJ)": -1.18, "rev-vdW-DF2": -1.08, "RPBE": -0.51, "ωB97M-V": -1.18}], "agreement": {"margin": 0.03, "all methods but RPBE": {"on_each_member's_sign": {"agree": 2, "disagree": 0}, "on_each_pair's_order": {"agree": 1, "disagree": 0}}, "all methods": {"on_each_member's_sign": {"agree": 2, "disagree": 0}, "on_each_pair's_order": {"agree": 0, "disagree": 1}}, "HSE06-D3(BJ) against r²SCAN+rVV10": {"on_each_member's_sign": {"agree": 2, "disagree": 0}, "on_each_pair's_order": {"agree": 1, "disagree": 0}, "mean_difference": 0.04, "mean_absolute_difference_as_percent_of_the_mean_size": 2.8, "mean_absolute_difference_in_changes_between_members_as_percent_of_their_mean_size": 11.1}, "rev-vdW-DF2 against r²SCAN+rVV10": {"on_each_member's_sign": {"agree": 2, "disagree": 0}, "on_each_pair's_order": {"agree": 1, "disagree": 0}, "mean_difference": 0.21, "mean_absolute_difference_as_percent_of_the_mean_size": 14.8, "mean_absolute_difference_in_changes_between_members_as_percent_of_their_mean_size": 27.8}, "ωB97M-V against r²SCAN+rVV10": {"on_each_member's_sign": {"agree": 2, "disagree": 0}, "on_each_pair's_order": {"agree": 1, "disagree": 0}, "mean_difference": 0.0, "mean_absolute_difference_as_percent_of_the_mean_size": 4.2, "mean_absolute_difference_in_changes_between_members_as_percent_of_their_mean_size": 33.3}, "RPBE against r²SCAN+rVV10": {"on_each_member's_sign": {"agree": 2, "disagree": 0}, "on_each_pair's_order": {"agree": 0, "disagree": 1}, "mean_difference": 1.0, "mean_absolute_difference_as_percent_of_the_mean_size": 70.8, "mean_absolute_difference_in_changes_between_members_as_percent_of_their_mean_size": 152.8}}}, {"quantity": "the energy for the atom to leave with its ligands, in eV", "methods_and_checks": ["A model of a step in thermal atomic layer etching. Materials and reagents are varied systematically, so this pair needn't be a known or workable etch. Each value is the energy of its equation's right side less the left, so a large positive one is a very unfavourable step. What isn't in square brackets is a gas. Each gas is the one written molecule, though some would condense or form dimers, as those of Al and Ga do strongly. Plane-wave PAW DFT, with no zero-point terms. Learned potentials proposed the structures, r²SCAN+rVV10 converged them, and any other method is a single point on those. RPBE has no dispersion term, so can put a state that dispersion binds, as it does a large adsorbed molecule, far too high. This sort of step hasn't been checked against measurements on surfaces. With two or more ligands on the atom, one search alone can miss a far lower form. "], "members": [{"member": "1", "note": "[Zr with 1 NH₃] → [vacancy] + ZrF₄(NH₃). It starts from a rebuilt surface, 0.85 eV below the prepared one in r²SCAN+rVV10, in which the Zr atom has already come out onto the surface, 6.4 Å from its site, and has 6 F as neighbours. An O and an F have also traded sites 8 Å from that atom, which gives 0.2 eV of that gain. With 1 NH₃, 1 of the surface's own O has changed site. That state's energy includes this, on which the methods can differ much. The whole face can rebuild to a lower form. Its own record lists a doubt.", "r²SCAN+rVV10": 3.2, "HSE06-D3(BJ)": 3.04, "rev-vdW-DF2": 2.5, "RPBE": 0.53, "ωB97M-V": 3.32}, {"member": "2", "note": "[Zr with 2 NH₃] → [vacancy] + ZrF₄(NH₃)₂. It starts from a rebuilt surface, 0.85 eV below the prepared one in r²SCAN+rVV10, in which the Zr atom has already come out onto the surface, 6.4 Å from its site, and has 6 F as neighbours. An O and an F have also traded sites 8 Å from that atom, which gives 0.2 eV of that gain. With 2 NH₃, 1 of the surface's own O has changed site. That state's energy includes this, on which the methods can differ much. With 2 NH₃, the Zr atom has moved 2.1 Å from its place in the rebuilt surface. The whole face can rebuild to a lower form. Its own record lists a doubt.", "r²SCAN+rVV10": 3.58, "HSE06-D3(BJ)": 3.44, "rev-vdW-DF2": 2.84, "RPBE": 0.57, "ωB97M-V": 3.64}], "agreement": {"margin": 0.03, "all methods but RPBE": {"on_each_member's_sign": {"agree": 2, "disagree": 0}, "on_each_pair's_order": {"agree": 1, "disagree": 0}}, "all methods": {"on_each_member's_sign": {"agree": 2, "disagree": 0}, "on_each_pair's_order": {"agree": 1, "disagree": 0}}, "HSE06-D3(BJ) against r²SCAN+rVV10": {"on_each_member's_sign": {"agree": 2, "disagree": 0}, "on_each_pair's_order": {"agree": 1, "disagree": 0}, "mean_difference": -0.15, "mean_absolute_difference_as_percent_of_the_mean_size": 4.4, "mean_absolute_difference_in_changes_between_members_as_percent_of_their_mean_size": 5.3}, "rev-vdW-DF2 against r²SCAN+rVV10": {"on_each_member's_sign": {"agree": 2, "disagree": 0}, "on_each_pair's_order": {"agree": 1, "disagree": 0}, "mean_difference": -0.72, "mean_absolute_difference_as_percent_of_the_mean_size": 21.2, "mean_absolute_difference_in_changes_between_members_as_percent_of_their_mean_size": 10.5}, "ωB97M-V against r²SCAN+rVV10": {"on_each_member's_sign": {"agree": 2, "disagree": 0}, "on_each_pair's_order": {"agree": 1, "disagree": 0}, "mean_difference": 0.09, "mean_absolute_difference_as_percent_of_the_mean_size": 2.7, "mean_absolute_difference_in_changes_between_members_as_percent_of_their_mean_size": 15.8}, "RPBE against r²SCAN+rVV10": {"on_each_member's_sign": {"agree": 2, "disagree": 0}, "on_each_pair's_order": {"agree": 1, "disagree": 0}, "mean_difference": -2.84, "mean_absolute_difference_as_percent_of_the_mean_size": 83.8, "mean_absolute_difference_in_changes_between_members_as_percent_of_their_mean_size": 89.5}}}, {"quantity": "the energy of the whole removal from this site, in eV", "methods_and_checks": ["A model of a step in thermal atomic layer etching. Materials and reagents are varied systematically, so this pair needn't be a known or workable etch. Each value is the energy of its equation's right side less the left, so a large positive one is a very unfavourable step. What isn't in square brackets is a gas. Each gas is the one written molecule, though some would condense or form dimers, as those of Al and Ga do strongly. Plane-wave PAW DFT, with no zero-point terms. Learned potentials proposed the structures, r²SCAN+rVV10 converged them, and any other method is a single point on those. RPBE has no dispersion term, so can put a state that dispersion binds, as it does a large adsorbed molecule, far too high. This sort of step hasn't been checked against measurements on surfaces. With two or more ligands on the atom, one search alone can miss a far lower form. "], "members": [{"member": "1", "note": "[surface] + NH₃ → [vacancy] + ZrF₄(NH₃). It starts from a rebuilt surface, 0.85 eV below the prepared one in r²SCAN+rVV10, in which the Zr atom has already come out onto the surface, 6.4 Å from its site, and has 6 F as neighbours. An O and an F have also traded sites 8 Å from that atom, which gives 0.2 eV of that gain. The whole face can rebuild to a lower form. Its own record lists a doubt.", "r²SCAN+rVV10": 1.6, "HSE06-D3(BJ)": 1.46, "rev-vdW-DF2": 1.16, "RPBE": 0.21, "ωB97M-V": 1.66}, {"member": "2", "note": "[surface] + 2 NH₃ → [vacancy] + ZrF₄(NH₃)₂. It starts from a rebuilt surface, 0.85 eV below the prepared one in r²SCAN+rVV10, in which the Zr atom has already come out onto the surface, 6.4 Å from its site, and has 6 F as neighbours. An O and an F have also traded sites 8 Å from that atom, which gives 0.2 eV of that gain. The whole face can rebuild to a lower form. Its own record lists a doubt.", "r²SCAN+rVV10": 0.74, "HSE06-D3(BJ)": 0.68, "rev-vdW-DF2": 0.42, "RPBE": -0.25, "ωB97M-V": 0.8}], "agreement": {"margin": 0.03, "all methods but RPBE": {"on_each_member's_sign": {"agree": 2, "disagree": 0}, "on_each_pair's_order": {"agree": 1, "disagree": 0}}, "all methods": {"on_each_member's_sign": {"agree": 1, "disagree": 1}, "on_each_pair's_order": {"agree": 1, "disagree": 0}}, "HSE06-D3(BJ) against r²SCAN+rVV10": {"on_each_member's_sign": {"agree": 2, "disagree": 0}, "on_each_pair's_order": {"agree": 1, "disagree": 0}, "mean_difference": -0.1, "mean_absolute_difference_as_percent_of_the_mean_size": 8.5, "mean_absolute_difference_in_changes_between_members_as_percent_of_their_mean_size": 9.3}, "rev-vdW-DF2 against r²SCAN+rVV10": {"on_each_member's_sign": {"agree": 2, "disagree": 0}, "on_each_pair's_order": {"agree": 1, "disagree": 0}, "mean_difference": -0.38, "mean_absolute_difference_as_percent_of_the_mean_size": 32.5, "mean_absolute_difference_in_changes_between_members_as_percent_of_their_mean_size": 14.0}, "ωB97M-V against r²SCAN+rVV10": {"on_each_member's_sign": {"agree": 2, "disagree": 0}, "on_each_pair's_order": {"agree": 1, "disagree": 0}, "mean_difference": 0.06, "mean_absolute_difference_as_percent_of_the_mean_size": 5.1, "mean_absolute_difference_in_changes_between_members_as_percent_of_their_mean_size": 0.0}, "RPBE against r²SCAN+rVV10": {"on_each_member's_sign": {"agree": 1, "disagree": 1}, "on_each_pair's_order": {"agree": 1, "disagree": 0}, "mean_difference": -1.19, "mean_absolute_difference_as_percent_of_the_mean_size": 101.7, "mean_absolute_difference_in_changes_between_members_as_percent_of_their_mean_size": 46.5}}}]}